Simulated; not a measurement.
{"formula": "HfPd5Cu2", "space_group": "I4/mmm", "property": "Bader charges", "method": {"name": "r²SCAN, with Bader's analysis of the density", "program": "our DFT code", "known_error": "In our tests on over 100 crystals, our DFT code's and VASP's mean charges of an element differed by 0.01 e in the median, and by about 0.3 e at most, in perchlorates, where our DFT code's match a calculation with all the electrons."}, "notes": ["Sites are numbered by element in the order of the structure's list, and are given only where an element's atoms differ by 0.05 e or more.", "A Bader charge is not an oxidation state: in a salt it's usually smaller, and in an alloy it also counts how the atoms share the space.", "Our own script averages the atoms' charges, and gives any maximum of the density on a bond between two like atoms of a non-metal or metalloid to those atoms.", "Electrons between the atoms, as in an electride, count as an atom's unless the density has a maximum there.", "The values leave out spin–orbit coupling."], "values": {"mean_charges_e": {"Hf": 1.87, "Pd": -0.46, "Cu": 0.21}, "charges_of_unlike_sites_e": {"Pd1": -0.5, "Pd2": -0.45}, "mean_basin_volumes_Å3": {"Hf": 12.3, "Pd": 16.3, "Cu": 11.2}}, "structure": {"cell": {"a": 4.041, "c": 14.232}, "sites": [["Hf", "2a", 0, 0, 0], ["Pd", "2b", 0, 0, 0.5], ["Pd", "8g", 0, 0.5, 0.1345], ["Cu", "4e", 0, 0, 0.2508]], "relaxed_in": "r²SCAN", "starting_structure": "a guess, made by putting other elements into another crystal's structure, and relaxing or resizing it with learned potentials"}, "ground_state": {"method": "r²SCAN", "program": "our DFT code", "energy_above_hull_meV_per_atom": 0, "magnetic_order": "none"}, "run_times": {"this_property": ["Our DFT code, r²SCAN single point with Bader charges (8 atoms, 800 k-points): 28 s on 4 vCPUs (AMD EPYC)."]}}